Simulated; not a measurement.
{"material": "Cc Ga₂Se₃(010) on Fm-3m Mg₂Si(110)", "family": "junctions of semiconductors and insulators", "design": {"substrate": "Mg2Si", "film": "Ga2Se3", "fit": 1}, "method": "One abrupt interface between two stoichiometric slabs in vacuum, at 0 K, with the film strained to the substrate. Indices are on the axes of each space group's standard setting. Each crystal was relaxed beforehand in r²SCAN+rVV10 in VASP. The learned potential PET-MAD ranked its faces and endings, and with D3 chose the arrangement, and but for magnetic metals and some other magnets set the film's thinning and inner displacements and each slab's far face, which DFT holds as they are. r²SCAN+rVV10 in our DFT code (PAW, 480 eV, dipole correction) relaxed up to 6 Å on each side of the interface, and the same atoms of each slab alone, for up to three pairs of endings. The values are those of the pair with the highest work of separation less the cost of its two cuts, which is the potential's less what the bare slabs gain in DFT. Band edges are those of the unstrained bulk crystals in HSE06, plus any spin–orbit shift from r²SCAN in VASP, lined up by the atoms' potentials in each slab's middle, and followed to the interface along any field there.", "check_against_measurements": {"summary": "The valence offsets were compared with published measurements on 103 pairs, whatever face was measured, and the conduction offsets on 40, many of them derived from measured gaps. They were 0.91 and 0.93 eV off (root mean square). Half of the valence offsets were within 0.38 eV, but 19 missed by over 1 eV, and the worst by 3.9 eV. Sorted afterwards, those with a face that is said to be made neutral by a partly filled plane, or with a warning of a field, did no better than predicting no change, and those with a gap of over 6 eV were about 1.2 eV off. The work and the dipole are unchecked. About a fifth of the library was added after this comparison: most of its magnets, ordered alloys and semimetals, every crystal of over 24 atoms, and those with Pr, Nd or a noble gas.", "properties": {"valence offset": {"bar": "missed, with a mean error in a change of 0.92 eV, against a bar of 0.35 and 1.76 for predicting no change", "least_change_taken_as_resolved": "0.95 eV"}, "conduction offset": {"bar": "missed, with a mean error in a change of 0.70 eV, against a bar of 0.35 and 1.42 for predicting no change", "least_change_taken_as_resolved": "0.95 eV"}}}, "known_limit": "Our DFT code often warns that a k-mesh, which is shifted off Γ, lacks the crystal's symmetry. For 107 bulk crystals with that warning, the HSE06 gaps were within 0.1 eV of VASP's. Its effect on the slabs is untested.", "warnings": ["Nothing tests how far the two crystals would react in time, or whether this interface could be grown. Other faces, endings or oxygen contents can give very different values."], "substrate": {"formula": "Mg2Si", "space_group": "Fm-3m", "lattice_lengths_A": [6.322, 6.322, 6.322], "face": "(110)", "cells_in_the_ending": 1, "outer_planes_before_relaxing": "Mg₂Si, Mg₂Si at 2.2 Å", "on_the_relaxed_bare_face": "each element's outermost atom lies at a depth of 0.0 Å for Si and 0.1 Å for Mg", "hse06_gap_eV": 0.54, "r2scan_rvv10_gap_without_spin_orbit_coupling_eV": 0.4, "spin_orbit_coupling_included": false, "bare_ionisation_energy_eV": 4.23, "bare_electron_affinity_eV": 3.69}, "film": {"formula": "Ga2Se3", "space_group": "Cc", "lattice_lengths_A": [6.68, 11.665, 6.658], "face": "(010)", "cells_in_the_ending": 1, "outer_planes_before_relaxing": "GaSe₂, Ga₂Se₂ at 2.0 Å", "on_the_relaxed_bare_face": "each element's outermost atom lies at a depth of 0.0 Å for Se and 0.6 Å for Ga", "note": "The lattice lengths are the unstrained crystal's, and the bare levels the strained film's.", "hse06_gap_eV": 2.06, "r2scan_rvv10_gap_without_spin_orbit_coupling_eV": 1.6, "spin_orbit_coupling_included": true, "bare_ionisation_energy_eV": 5.81, "bare_electron_affinity_eV": 3.75}, "fit": "2 cells of Ga₂Se₃(010) on 3 of Mg₂Si(110), with [101] along [1-1-2], in 84.8 Å² and 170 atoms; the film is strained by +1.1% and −0.4% in the plane and −0.1% along its normal", "values": {"valence_offset_eV": -1.07, "conduction_offset_eV": 0.44, "work_of_separation_J_per_m2": 0.92, "shortest_distance_across_A": 2.41, "interface_dipole_eV": 0.5, "alignment": "straddling (type I), with the lower conduction edge in Mg₂Si and the higher valence edge in Mg₂Si"}, "standard_errors": {}, "definitions": {"valence_offset_eV": "The film's valence edge less the substrate's.", "conduction_offset_eV": "The film's conduction edge less the substrate's.", "work_of_separation_J_per_m2": "The energy to part the interface into two relaxed slabs, with the film still strained.", "shortest_distance_across_A": "The shortest distance between an atom of the substrate and one of the film.", "interface_dipole_eV": "How far joining raises the film's levels against the substrate's, from where a common vacuum level puts them."}, "search": ["the learned potential PET-MAD, with D3's dispersion, relaxed 32 placings, and has a work of separation of 1.02 J/m² for this one", "Mg₂Si ends, before relaxing and in one cell of its face, in Mg₂Si, Mg₂Si at 2.2 Å", "Ga₂Se₃ ends, before relaxing and in one cell of its face, in GaSe₂, Ga₂Se₂ at 2.0 Å"], "other_endings": [], "bonding": "shortest distance across 2.41 Å (Ga–Si, the film's atom first); contacts within 1.17 times their covalent radii and 0.7 Å of both atoms' shortest: Ga–Si 2.4 per nm² at 2.41–2.42 Å, Se–Mg 7.1 per nm² at 2.76–2.91 Å, Ga–Mg 2.4 per nm² at 2.99–3.02 Å", "structure": {"cell_A": [[4.47, 6.322, 0.0], [-8.94, 6.322, 0.0], [0.0, 0.0, 57.6]], "symbols": "Mg Mg Si Mg Mg Si Mg Mg Si Mg Mg Si Mg Mg Si Mg Mg Si Mg Mg Si Mg Mg Si Mg Mg Si Mg Mg Si Mg Mg Si Mg Mg Si Mg Mg Si Mg Mg Si Mg Mg Si Mg Mg Si Mg Mg Si Mg Mg Si Mg Mg Si Mg Mg Si Mg Mg Si Mg Mg Si Mg Mg Si Mg Mg Si Mg Mg Si Mg Mg Si Mg Mg Si Mg Mg Si Mg Mg Si Mg Mg Si Se Se Ga Se Ga Ga Se Ga Se Se Se Se Ga Se Ga Ga Se Ga Se Se Se Se Ga Se Ga Ga Se Ga Se Se Se Se Ga Se Ga Ga Se Ga Se Se Se Se Ga Se Ga Ga Se Ga Se Se Se Se Ga Se Ga Ga Se Ga Se Se Se Se Ga Se Ga Ga Se Ga Se Se Se Se Ga Se Ga Ga Se Ga Se Se", "substrate_atoms": 90, "positions_from_the_learned_potential_A": [[-4.47, 10.93, 7.04], [-4.47, 8.03, 7.03], [-2.24, 9.48, 6.92], [-2.23, 7.93, 9.15], [-2.23, 11.04, 9.16], [-4.47, 6.32, 9.13], [-4.47, 11.06, 11.41], [-4.47, 7.9, 11.41], [-2.24, 9.48, 11.41], [-2.24, 7.9, 13.64], [-6.71, 4.74, 13.64], [-4.47, 6.32, 13.64], [-4.47, 11.06, 15.88], [-4.47, 7.9, 15.88], [-2.24, 9.48, 15.88], [-2.24, 7.9, 18.11], [-2.24, 11.06, 18.11], [-4.47, 6.32, 18.11], [-4.47, 11.06, 20.35], [-4.47, 7.9, 20.35], [-2.24, 9.48, 20.35], [-2.24, 7.91, 22.58], [-6.71, 4.75, 22.56], [-4.47, 6.33, 22.58], [-4.49, 11.07, 24.74], [-4.45, 7.93, 24.75], [-2.25, 9.54, 24.88], [-2.27, 7.9, 26.94], [-6.81, 4.9, 27.13], [-4.38, 6.26, 26.92], [-0.0, 4.61, 7.04], [-0.0, 1.7, 7.03], [2.23, 3.16, 6.92], [-6.7, 7.93, 9.15], [2.24, 4.72, 9.16], [-8.94, 6.32, 9.13], [0.0, 4.74, 11.41], [-0.0, 1.58, 11.41], [2.24, 3.16, 11.41], [-6.71, 7.9, 13.64], [2.24, 4.74, 13.64], [0.0, 0.0, 13.64], [-0.0, 4.74, 15.88], [-0.0, 1.58, 15.88], [2.24, 3.16, 15.88], [-6.71, 7.9, 18.11], [2.24, 4.74, 18.11], [0.0, 0.0, 18.11], [0.0, 4.74, 20.35], [-0.0, 1.58, 20.35], [2.24, 3.16, 20.35], [-6.7, 7.89, 22.55], [2.25, 4.73, 22.57], [-4.46, 12.64, 22.55], [0.0, 4.67, 24.72], [-0.02, 1.65, 24.67], [-6.69, 9.44, 24.85], [-6.54, 7.95, 27.22], [2.3, 4.83, 26.86], [-0.07, 0.17, 26.78], [-4.47, 4.61, 7.04], [-0.0, 8.03, 7.03], [-2.24, 3.16, 6.92], [-2.23, 1.61, 9.15], [-2.23, 4.72, 9.16], [0.0, 6.32, 9.13], [-4.47, 4.74, 11.41], [0.0, 7.9, 11.41], [-2.24, 3.16, 11.41], [2.24, 7.9, 13.64], [-2.24, 4.74, 13.64], [-0.0, 6.32, 13.64], [-4.47, 4.74, 15.88], [0.0, 7.9, 15.88], [-2.24, 3.16, 15.88], [-2.24, 1.58, 18.11], [-2.24, 4.74, 18.11], [-0.0, 6.32, 18.11], [-4.47, 4.74, 20.35], [0.0, 7.9, 20.35], [-2.24, 3.16, 20.35], [2.22, 7.87, 22.52], [-2.25, 4.75, 22.54], [-0.01, 6.32, 22.59], [-4.47, 4.69, 24.75], [-0.03, 7.92, 24.78], [-2.26, 3.13, 24.68], [-2.28, 1.63, 26.93], [-2.14, 4.72, 26.74], [0.07, 6.26, 26.97], [-3.98, 6.38, 50.68], [-1.71, 9.76, 50.52], [-1.41, 2.25, 50.06], [-7.29, 6.43, 48.71], [1.58, 2.54, 48.6], [-2.97, 5.75, 48.62], [-2.82, 3.3, 48.42], [-6.06, 5.76, 46.69], [-3.88, 6.58, 46.61], [-1.84, 9.62, 46.59], [-7.43, 6.46, 44.76], [-2.78, 3.45, 44.74], [1.76, 2.58, 44.69], [-3.92, 6.44, 42.88], [-4.03, 8.89, 42.8], [-6.26, 5.73, 42.74], [-1.68, 9.6, 42.66], [4.0, 5.74, 40.85], [-7.25, 6.61, 40.8], [-2.96, 3.3, 40.77], [-4.08, 6.46, 38.94], [-1.66, 9.77, 38.91], [-1.59, 2.58, 38.86], [-7.27, 6.44, 37.05], [1.56, 2.56, 36.98], [-2.91, 5.73, 36.91], [-2.8, 3.28, 36.84], [-6.06, 5.74, 35.02], [-3.89, 6.61, 34.98], [-1.84, 9.62, 34.95], [-7.5, 6.49, 33.18], [-2.76, 3.44, 32.99], [1.72, 2.62, 33.02], [-3.83, 6.45, 31.35], [-4.1, 8.9, 31.06], [-6.13, 5.66, 31.42], [-1.68, 9.59, 31.05], [4.02, 5.78, 29.05], [-7.1, 6.45, 29.43], [-2.91, 3.3, 28.93], [2.72, 6.38, 50.68], [0.53, 3.44, 50.52], [-3.65, 8.58, 50.06], [-0.58, 6.43, 48.71], [-0.66, 8.86, 48.6], [3.73, 5.75, 48.62], [-5.06, 9.62, 48.42], [0.64, 5.76, 46.69], [2.83, 6.58, 46.61], [0.39, 3.3, 46.59], [-0.72, 6.46, 44.76], [-5.01, 9.77, 44.74], [-0.47, 8.9, 44.69], [2.79, 6.44, 42.88], [-1.8, 2.56, 42.8], [0.44, 5.73, 42.74], [0.55, 3.28, 42.66], [-2.71, 5.74, 40.85], [-0.54, 6.61, 40.8], [-5.2, 9.62, 40.77], [2.63, 6.46, 38.94], [0.58, 3.45, 38.91], [-3.83, 8.9, 38.86], [-0.56, 6.44, 37.05], [-0.68, 8.89, 36.98], [3.79, 5.73, 36.91], [-5.04, 9.6, 36.84], [0.65, 5.74, 35.02], [2.81, 6.61, 34.98], [0.39, 3.3, 34.95], [-0.72, 6.45, 33.07], [-5.07, 9.85, 32.95], [-0.46, 8.89, 33.08], [2.77, 6.49, 31.04], [-1.83, 2.62, 31.01], [0.44, 5.74, 31.06], [0.55, 3.31, 30.88], [-3.43, 5.77, 29.07], [-0.92, 6.66, 29.13], [-4.77, 9.6, 28.78]], "relaxed_positions_A": [[-4.47, 10.93, 7.04], [-4.47, 8.03, 7.03], [-2.24, 9.48, 6.92], [-2.23, 7.93, 9.15], [-2.23, 11.04, 9.16], [-4.47, 6.32, 9.13], [-4.47, 11.06, 11.41], [-4.47, 7.9, 11.41], [-2.24, 9.48, 11.41], [-2.24, 7.9, 13.64], [-6.71, 4.74, 13.64], [-4.47, 6.32, 13.64], [-4.47, 11.06, 15.88], [-4.47, 7.9, 15.88], [-2.24, 9.48, 15.88], [-2.24, 7.9, 18.11], [-2.24, 11.06, 18.11], [-4.47, 6.32, 18.11], [-4.47, 11.06, 20.35], [-4.47, 7.9, 20.35], [-2.24, 9.48, 20.35], [-2.24, 7.9, 22.6], [-6.68, 4.74, 22.63], [-4.46, 6.32, 22.64], [-4.47, 11.04, 24.81], [-4.41, 7.91, 24.91], [-2.21, 9.51, 24.99], [-2.03, 7.74, 27.07], [-6.81, 4.93, 27.25], [-4.38, 6.27, 27.12], [-0.0, 4.61, 7.04], [-0.0, 1.7, 7.03], [2.23, 3.16, 6.92], [-6.7, 7.93, 9.15], [2.24, 4.72, 9.16], [-8.94, 6.32, 9.13], [0.0, 4.74, 11.41], [0.0, 1.58, 11.41], [2.24, 3.16, 11.41], [-6.71, 7.9, 13.64], [2.24, 4.74, 13.64], [0.0, 0.0, 13.64], [0.0, 4.74, 15.88], [0.0, 1.58, 15.88], [2.24, 3.16, 15.88], [-6.71, 7.9, 18.11], [2.24, 4.74, 18.11], [0.0, 0.0, 18.11], [0.0, 4.74, 20.35], [0.0, 1.58, 20.35], [2.24, 3.16, 20.35], [-6.67, 7.88, 22.61], [2.26, 4.74, 22.58], [-4.45, 12.63, 22.59], [0.03, 4.73, 24.65], [-0.04, 1.66, 24.76], [-6.67, 9.39, 24.87], [-6.57, 7.96, 27.36], [2.2, 4.86, 26.79], [-0.11, 0.15, 26.88], [-4.47, 4.61, 7.04], [-0.0, 8.03, 7.03], [-2.24, 3.16, 6.92], [-2.23, 1.61, 9.15], [-2.23, 4.72, 9.16], [0.0, 6.32, 9.13], [-4.47, 4.74, 11.41], [0.0, 7.9, 11.41], [-2.24, 3.16, 11.41], [2.24, 7.9, 13.64], [-2.24, 4.74, 13.64], [0.0, 6.32, 13.64], [-4.47, 4.74, 15.88], [0.0, 7.9, 15.88], [-2.24, 3.16, 15.88], [-2.24, 1.58, 18.11], [-2.24, 4.74, 18.11], [0.0, 6.32, 18.11], [-4.47, 4.74, 20.35], [0.0, 7.9, 20.35], [-2.24, 3.16, 20.35], [2.24, 7.89, 22.55], [-2.26, 4.75, 22.56], [-0.0, 6.32, 22.48], [-4.43, 4.69, 24.91], [0.03, 7.85, 24.71], [-2.24, 3.16, 24.76], [-2.41, 1.6, 27.03], [-2.01, 4.7, 26.96], [0.08, 6.23, 26.76], [-4.2, 6.44, 50.92], [-1.93, 9.82, 50.76], [-1.63, 2.31, 50.3], [-7.51, 6.49, 48.95], [1.35, 2.6, 48.84], [-3.19, 5.81, 48.86], [-3.04, 3.35, 48.66], [-6.28, 5.82, 46.93], [-4.1, 6.64, 46.85], [-2.06, 9.68, 46.83], [-7.65, 6.52, 45.0], [-3.0, 3.51, 44.98], [1.54, 2.64, 44.93], [-4.14, 6.5, 43.12], [-4.25, 8.94, 43.04], [-6.48, 5.79, 42.98], [-1.9, 9.66, 42.9], [3.78, 5.8, 41.09], [-7.47, 6.67, 41.04], [-3.18, 3.35, 41.01], [-4.3, 6.52, 39.18], [-1.88, 9.83, 39.15], [-1.81, 2.64, 39.1], [-7.49, 6.5, 37.29], [1.34, 2.62, 37.22], [-3.13, 5.79, 37.15], [-3.02, 3.34, 37.08], [-6.28, 5.8, 35.26], [-4.12, 6.67, 35.22], [-2.06, 9.68, 35.19], [-7.77, 6.55, 33.46], [-2.97, 3.42, 33.18], [1.49, 2.66, 33.24], [-4.13, 6.45, 31.6], [-4.34, 8.88, 31.29], [-6.42, 5.73, 31.66], [-1.95, 9.67, 31.33], [3.86, 5.77, 29.14], [-7.31, 6.51, 29.63], [-3.08, 3.32, 29.09], [2.5, 6.44, 50.92], [0.31, 3.5, 50.76], [-3.87, 8.63, 50.3], [-0.8, 6.49, 48.95], [-0.88, 8.92, 48.84], [3.51, 5.81, 48.86], [-5.28, 9.68, 48.66], [0.42, 5.82, 46.93], [2.6, 6.64, 46.85], [0.17, 3.36, 46.83], [-0.94, 6.52, 45.0], [-5.23, 9.83, 44.98], [-0.7, 8.96, 44.93], [2.57, 6.5, 43.12], [-2.02, 2.62, 43.04], [0.22, 5.79, 42.98], [0.33, 3.34, 42.9], [-2.93, 5.8, 41.09], [-0.76, 6.67, 41.04], [-5.42, 9.68, 41.01], [2.41, 6.52, 39.18], [0.35, 3.51, 39.15], [-4.05, 8.96, 39.1], [-0.78, 6.5, 37.29], [-0.9, 8.94, 37.22], [3.57, 5.79, 37.15], [-5.26, 9.66, 37.08], [0.42, 5.8, 35.26], [2.59, 6.67, 35.22], [0.17, 3.35, 35.19], [-0.91, 6.45, 33.34], [-5.3, 9.86, 33.2], [-0.69, 8.9, 33.28], [2.52, 6.46, 31.13], [-2.07, 2.59, 31.17], [0.16, 5.76, 31.23], [0.3, 3.32, 31.13], [-3.46, 5.82, 29.32], [-1.3, 6.88, 29.74], [-4.94, 9.62, 29.02]], "largest_force_eV_per_A": 0.069}, "run_times": ["structure search with the learned potential PET-MAD and D3 (170 atoms): 192 s on 16 vCPUs (AMD EPYC).", "r²SCAN+rVV10 potentials and edges of a bulk crystal in our DFT code, 2 runs (3 to 10 atoms): 5 to 39 s each on 16 vCPUs (AMD EPYC).", "HSE06 band edges of a bulk crystal in our DFT code, 2 runs (3 to 10 atoms): 7 to 19 s each on 16 vCPUs (AMD EPYC).", "r²SCAN+rVV10 relaxation of a slab in our DFT code, 4 runs (80 to 170 atoms): 57 to 1,639 s each on 16 vCPUs (Intel Xeon).", "r²SCAN+rVV10 single point of a slab in our DFT code, 3 runs (80 to 170 atoms): 64 to 330 s each on 16 vCPUs (AMD EPYC, Intel Xeon)."]}